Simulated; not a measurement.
{"property": "cleavage with guests", "host": "Fe", "host_structure": "bcc", "plane": "(1 1 0)", "guest": "Sn on Fe sites", "coverage": "4.55 per nm², which is 1 in 4 of the plane's own cells", "series": ["The cleavage of bcc Fe on (1 1 0), with guests on Fe sites, 1 in 4 cells", "The cleavage of bcc Fe on (1 1 0), with Sn on Fe sites"], "definition": "The guests lie in an ordered sheet at the cut. The work of separation is the energy to part the crystal at a cut, per unit area, and so is the sum of the two new faces' energies. The rigid one moves the two sides apart with no atom relaxed, and the traction is its slope with the opening. The relaxed work's change for each guest is the guest's energy on the new face less that in the crystal, which is the segregation energy in Rice and Wang's theory of embrittlement. A negative one weakens the crystal. The number of guests is fixed, as in a fast fracture, and every cell is neutral. The relaxed work takes them from their lowest form in the crystal to their lowest on a face, and the rigid one parts the crystal as it has relaxed around them. The rigid values are those of one cut. The cut one layer further along, or one that leaves the guests on the other half, can be weaker. Other defects of the same atoms in the crystal, such as an interstitial guest beside a vacancy, weren't searched, and may be lower. The z axis is the plane's normal, so a slab's upper face is (1 1 0).", "method": "PBEsol in VASP 6.6.1 (a patched build), on 28 sites that are 13.8 Å thick, in a cell of 4.83 × 4.83 Å at 109°, with about 12.5 Å of vacuum once they're apart. The learned potential PET-OMat ranked the plane's cuts, of which PBEsol's lowest was taken, and searched the clean faces for a reconstruction in this cell. It then relaxed the guest from the faces' outermost Fe sites, and from each sort of Fe site in the crystal, in 22 relaxations. PBEsol relaxed the lowest forms, and every value and structure here is DFT's. In the crystal the plane's lattice and the cell's lean were held, and its height relaxed on the coarser mesh, so the traction at no opening isn't quite zero. The guest was given no moment of its own in its relaxations. Proposed forms in which a layer peels off, or a whole dense plane of a clean face slides onto other sites, were left out, since in a metastable crystal they begin another phase. The slab's middle, with 4 of its atoms, was held as in the crystal. The rest was relaxed on 32 k-points, and the energy is on 100 k-points, with Methfessel–Paxton smearing of 0.16 eV and, where its faces differ, a dipole correction. A relaxation had that only if the slab has a gap and its two vacuum levels differ by over 1 eV. The closed cell has the same points in the plane, and its cut was opened by lengthening its third vector, with fewer points along that as it opens, which can move the curve's tail by up to 3% of the work. All values are from plane waves to 600 eV and the PAW datasets Fe_sv_GW and Sn_d_GW. Stresses were corrected for the basis's Pulay stress. The runs had collinear spin, from a ferromagnetic start. r²SCAN, RPBE and r²SCAN+rVV10 repeated the key energies, and the traction at PBEsol's peak, as single points on its structures, strained to their own lattices, but for r²SCAN+rVV10, which is on r²SCAN's. The other functionals had the starting moments of PBEsol's magnetic states, and tried no others. Bader's charges are from critic2. Neighbours are listed out to 2.95 Å, or to 1.22 times the nearest one's distance if that is more, and gaps are those on the k-mesh. There is no spin–orbit coupling, zero-point motion or temperature.", "known_errors": "On the cases calculated so far, the main method missed its check against published measurements, most of them taken from abstracts or at second hand: against solutes' measured enthalpies of segregation to elements' surfaces, the sign was right in 63 of 69. The size was off by 85% (0.33 eV) at the median of 30, and typically 1.7 times the measured one, and the order was right in 87% of the pairs whose measurements differ by over 30%. In a few tests, a finer k-mesh, a thicker slab or single points in a second code, our DFT code, moved a guest's change in the relaxed work by about 0.01 eV, or under 1% of its cell's work. A harder search of 9 random cases moved none by over 0.01 eV. Those forms are included, but a face, or a guest on a site, may have a lower one too. The changes in the rigid work and the traction depend far more on the guest's form, and on how it lies to the cut: with N in AlN, two equally low forms give the first as 0.0 and −1.0 eV. r²SCAN overstates ferromagnetic metals' moments, so PBEsol is the main method here.", "change_in_the_relaxed_work_eV_per_guest": {"PBEsol": -2.54, "r2SCAN": -2.02, "RPBE": -2.13, "r2SCAN+rVV10": -2.02}, "agreement_on_that_change": "The methods agree on the sign. They span 0.52 eV, or 24% of their mean size.", "change_in_the_relaxed_work_percent": {"PBEsol": -31.4, "r2SCAN": -27.5, "RPBE": -33.4, "r2SCAN+rVV10": -24.4}, "change_in_the_rigid_work_eV_per_guest": {"PBEsol": -1.62, "r2SCAN": -1.25, "RPBE": -1.32, "r2SCAN+rVV10": -1.26}, "change_in_the_peak_traction_percent": {"PBEsol": -17.6, "r2SCAN": -10.0, "RPBE": -14.5, "r2SCAN+rVV10": -9.7}, "agreement_on_the_traction's_change": "The methods agree on the sign. They span 7.9 percentage points, or 61% of their mean size.", "relaxed_work_of_separation_J_per_m2": {"with_guests": {"PBEsol": 4.04, "r2SCAN": 3.69, "RPBE": 2.94, "r2SCAN+rVV10": 4.32}, "clean": {"PBEsol": 5.89, "r2SCAN": 5.09, "RPBE": 4.42, "r2SCAN+rVV10": 5.71}}, "peak_traction_GPa": {"with_guests": {"PBEsol": 33.3, "r2SCAN": 29.8, "RPBE": 25.8, "r2SCAN+rVV10": 31.6}, "clean": {"PBEsol": 40.4, "r2SCAN": 33.1, "RPBE": 30.2, "r2SCAN+rVV10": 34.9}}, "cut": {"bonds_broken_in_the_cell": "8 Fe–Fe of 2.41 Å, 8 Fe–Fe of 2.79 Å", "outermost_atoms": "4 Fe on both faces", "gap_between_its_atomic_planes_ang": 1.97}, "perfect_crystal_PBEsol": {"space_group": "Im-3m (229)", "conventional_cell_to_which_the_indices_refer": {"a_ang": 2.788}, "atoms": [{"element": "Fe", "neighbours_ang": "8 Fe at 2.415, 6 Fe at 2.788", "bader_charge_e": 0.0, "moment_muB": 2.11}]}, "guest_in_the_crystal_PBEsol": {"distance_from_the_cut's_middle_ang": 1.04, "neighbours_ang": "4 Fe at 2.415, 4 Fe at 2.566, 2 Fe at 2.788, 4 Fe at 2.836", "bader_charge_e": 0.2, "moment_muB": -0.11, "expansion_along_the_normal_ang": 0.23, "starts_on_the_coarser_mesh": [{"start": "one of the search's", "ended": "as the one given"}], "structure": {"cell_ang": [[4.829, 0.0, 0.0], [-1.61, 4.553, 0.0], [-0.805, -1.138, 14.029]], "atoms_ang": ["Fe 0.833 1.177 1.121", "Fe 1.610 2.276 3.063", "Fe 2.416 3.417 5.034", "Fe 3.217 4.550 6.991", "Fe 4.024 5.691 8.962", "Fe 4.801 6.790 10.903", "Fe -0.010 3.422 1.050", "Fe 0.805 4.553 3.054", "Fe 1.608 5.693 5.024", "Fe 2.417 6.827 7.001", "Fe 3.219 7.967 8.971", "Fe 4.035 9.098 10.975", "Fe 4.829 10.244 13.027", "Fe 3.230 1.131 1.050", "Fe 4.024 2.277 3.054", "Fe 4.831 3.413 5.024", "Fe 5.631 4.554 7.001", "Fe 6.439 5.691 8.971", "Fe 7.233 6.837 10.975", "Fe 8.048 7.967 13.027", "Fe 2.387 3.376 1.120", "Fe 3.219 4.553 3.055", "Fe 4.022 5.688 5.032", "Fe 4.831 6.832 6.992", "Fe 5.634 7.967 8.970", "Fe 6.466 9.145 10.904", "Fe 7.244 10.244 13.027", "Sn 5.634 7.967 13.027"]}}, "guest_on_a_face_PBEsol": {"face": "upper", "height_over_the_host's_outermost_atom_ang": 0.72, "neighbours_ang": "4 Fe at 2.550, 2 Fe at 2.880, 2 Fe at 3.001", "bader_charge_e": 0.11, "moment_muB": -0.11, "work_function_eV": {"upper_face": 4.43, "lower_face": 4.97}, "moment_muB_per_cell": 58.6, "starts_on_the_coarser_mesh": [{"start": "one of the search's", "ended": "as the one given"}], "structure": {"cell_ang": [[4.829, 0.0, 0.0], [-1.61, 4.553, 0.0], [0.0, 0.0, 24.3]], "atoms_ang": ["Fe 0.804 1.137 6.271", "Fe 1.609 2.275 8.235", "Fe 2.414 3.414 10.205", "Fe 3.219 4.552 12.164", "Fe 4.024 5.690 14.142", "Fe 4.839 6.843 16.136", "Fe 0.000 3.414 6.274", "Fe 0.805 4.552 8.227", "Fe 1.609 5.690 10.205", "Fe 2.414 6.828 12.164", "Fe 3.219 7.966 14.123", "Fe 4.026 9.103 16.091", "Fe 4.829 10.243 17.982", "Fe 3.219 1.137 6.274", "Fe 4.024 2.276 8.227", "Fe 4.829 3.414 10.205", "Fe 5.633 4.552 12.164", "Fe 6.438 5.690 14.123", "Fe 7.241 6.830 16.091", "Fe 8.048 7.966 17.982", "Fe 2.414 3.414 6.270", "Fe 3.219 4.552 8.235", "Fe 4.024 5.690 10.203", "Fe 4.829 6.828 12.164", "Fe 5.633 7.966 14.133", "Fe 6.428 9.090 16.136", "Fe 7.243 10.243 18.082", "Sn 5.633 7.966 18.803"]}}, "clean_slab_PBEsol": {"work_function_eV": 4.96, "moment_muB_per_cell": 61.67, "largest_move_from_the_crystal's_sites_ang": 0.02}, "rigid_opening_with_guests_PBEsol": {"columns": ["opening_ang", "energy_J_per_m2", "traction_GPa", "largest_moment_muB"], "rows": ["0 | 0.0 | 0.5 | 2.32", "0.25 | 0.392 | 26.4 | 2.42", "0.45 | 1.001 | 32.9 | 2.48", "0.53 | 1.267 | 33.3 | 2.5", "0.65 | 1.664 | 32.5 | 2.52", "0.9 | 2.427 | 27.6 | 2.54", "1.4 | 3.523 | 16.2 | 2.54", "2.2 | 4.344 | 5.6 | 2.54", "apart | 4.716 | – | 2.54"]}, "rigid_opening_clean_PBEsol": {"columns": ["opening_ang", "energy_J_per_m2", "traction_GPa", "largest_moment_muB"], "rows": ["0 | 0.0 | 0.29 | 2.11", "0.25 | 0.443 | 30.4 | 2.24", "0.45 | 1.163 | 39.3 | 2.31", "0.56 | 1.605 | 40.4 | 2.34", "0.65 | 1.967 | 39.9 | 2.36", "0.9 | 2.915 | 34.7 | 2.41", "1.4 | 4.304 | 20.9 | 2.45", "2.2 | 5.369 | 7.44 | 2.46", "apart | 5.894 | – | 2.43"]}, "run_times": ["PBEsol relaxation of the crystal, in VASP (1 atoms): 169 s on 16 vCPUs (AMD EPYC).", "a search of cuts and their faces on the learned potential PET-OMat (7 atoms): 67 s on 16 vCPUs (AMD EPYC).", "PBEsol relaxation of a slab, in VASP (7 atoms): 270 s on 16 vCPUs (AMD EPYC).", "PBEsol relaxation of a slab, from a shake, in VASP (7 atoms): 557 s on 16 vCPUs (AMD EPYC).", "a search of faces in a wider cell on the learned potential PET-OMat (28 atoms): 233 s on 16 vCPUs (AMD EPYC).", "PBEsol relaxation of a slab, in VASP, 2 runs (28 atoms): 2,000 to 3,515 s each on 32 vCPUs (AMD EPYC).", "PBEsol relaxation of a slab, from a shake, in VASP (28 atoms): 5,585 s on 32 vCPUs (AMD EPYC).", "a search of a guest's sites on the learned potential PET-OMat (28 atoms): 50 s on 16 vCPUs (AMD EPYC).", "PBEsol single point of the closed cell, in VASP, 3 runs (28 atoms): 568 to 3,948 s each on 32 vCPUs (AMD EPYC, Intel Xeon).", "PBEsol single point of a slab, in VASP, 4 runs (28 atoms): 3,114 to 6,027 s each on 32 vCPUs (AMD EPYC).", "PBEsol single point of a partly opened cut, in VASP, 14 runs (28 atoms): 2,906 to 5,601 s each on 32 vCPUs (AMD EPYC).", "r²SCAN relaxation of the crystal, in VASP (1 atoms): 167 s on 16 vCPUs (AMD EPYC).", "r²SCAN single point of the closed cell, in VASP, 2 runs (28 atoms): 5,014 to 6,867 s each on 32 vCPUs (AMD EPYC).", "r²SCAN single point of a slab, in VASP, 4 runs (28 atoms): 3,963 to 8,653 s each on 32 vCPUs (AMD EPYC).", "r²SCAN single point of a partly opened cut, in VASP, 2 runs (28 atoms): 6,422 to 9,147 s each on 32 vCPUs (AMD EPYC).", "RPBE relaxation of the crystal, in VASP (1 atoms): 84 s on 16 vCPUs (AMD EPYC).", "RPBE single point of the closed cell, in VASP, 2 runs (28 atoms): 3,640 to 4,483 s each on 32 vCPUs (AMD EPYC).", "RPBE single point of a slab, in VASP, 4 runs (28 atoms): 3,108 to 5,253 s each on 32 vCPUs (AMD EPYC, Intel Xeon).", "RPBE single point of a partly opened cut, in VASP, 2 runs (28 atoms): 5,280 to 5,335 s each on 32 vCPUs (AMD EPYC).", "r²SCAN+rVV10 single point of the closed cell, in VASP, 2 runs (28 atoms): 4,308 to 4,925 s each on 32 vCPUs (AMD EPYC, Intel Xeon).", "r²SCAN+rVV10 single point of a slab, in VASP, 4 runs (28 atoms): 5,366 to 8,974 s each on 32 vCPUs (AMD EPYC, Intel Xeon).", "r²SCAN+rVV10 single point of a partly opened cut, in VASP, 2 runs (28 atoms): 8,282 to 9,575 s each on 32 vCPUs (AMD EPYC).", "PBEsol relaxation of the crystal with its guest, in VASP (28 atoms): 3,109 s on 32 vCPUs (AMD EPYC)."]}